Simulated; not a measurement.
{"subject": "Segregation of Al to the Σ27 (115)[1-10] symmetric tilt boundary of Cu (fcc)", "series": ["Guests at the Σ27 (115)[1-10] symmetric tilt boundary of Cu (fcc), in which the guest changes", "Al at the grain boundaries of Cu (fcc), in which the boundary changes", "Al at the Σ27 (115)[1-10] symmetric tilt boundary of fcc metals, in which the host changes"], "method": "Plane-wave PAW r²SCAN, at a cutoff of 450 eV, with no spin–orbit coupling, zero-point energy or entropy. The periodic cell has 216 sites and one guest for every 1.00 nm² of the boundary, 7.6 Å from its images. Its size is fixed, and its second boundary, whose atoms are held, is 12.5 Å away. The learned potential PET-MAD proposed forms at the boundary from 25 starts. r²SCAN relaxed 7 of those forms, mostly the likeliest to be lowest. The perfect crystal, in a cell of 108 sites, was searched likewise. The starts had the guest both on sites and in holes, and an atom that it replaces goes to the perfect crystal. A guest beside a vacancy wasn't tried, and a large one may lie lower there. Relaxations ran to 0.015 eV/Å, looser than the program's default, on 3 k-points with a Gaussian smearing of 0.25 eV. Each energy is a single point on 24 k-points, at a smearing of 0.15 eV, with a search for lower electronic states, extrapolated to no smearing. In those the program solves a few k-points and interpolates to the rest, which isn't its default, and the search's trials take a coarser mesh. The other cells' meshes are about as dense. The other methods are such single points on r²SCAN's lowest structures, scaled to their own volume of Cu: PBEsol (360 eV, lengths × 0.9964) and RPBE (360 eV, lengths × 1.0269). Neighbours are an element's atoms up to 1.25 times as far as its nearest. A segregation energy is a form's energy less that of the guest's lowest form in the perfect crystal, so a negative one means that the boundary binds it. Whether the guest would dissolve or precipitate isn't tested.", "known_errors": "In our tests on 14 cases in metals, twice the area moved the lowest segregation energy by 0.04 eV on average (6% of the mean size, and at most 0.20 eV), and the change in the work of separation by 0.05 eV on average (5% of the mean size, and at most 0.39 eV). Harder searches on other potentials found a form over 0.05 eV lower, in the bulk or at the boundary, in none of 40 random cases, and on the faces in 1 of 40.", "lab_check": "This sort missed its lab check, of segregation energies in metals. Differences between guests' enthalpies in one metal were off by 0.43 eV, or 139% of their measured size. The median of three of our higher-energy boundaries stood for a polycrystal. Ours is the lowest site's energy at 0 K, while a measurement is made hot, and averages over many sites.", "clean_boundary": {"method": "r²SCAN", "crystal": "fcc", "sigma": 27, "disorientation_deg": 31.59, "energy_J_m2": 0.767, "excess_volume_A": 0.1, "work_of_separation_J_m2": 3.08, "roomiest_hole_radius_A": 1.9, "roomiest_hole_radius_in_the_bulk_A": 1.79, "repeat_in_coincidence_cells": 2, "found_by": "A search of 4,129 trials on interatomic potentials, ranked by the learned PET-MAD, varied the grains' slide, the boundary's number of atoms and its repeat, at the crystal's composition. r²SCAN relaxed the lowest candidates, and this is the lowest of those that ended soundly, or the simplest that ties with it. Another form lies within 3% of its energy."}, "in_the_perfect_crystal": [{"form": "in place of Cu", "r²SCAN": {"site_without_the_guest": {"neighbours": "12 Cu at a mean 2.53 Å", "Voronoi_volume_A3": 11.4}, "guest_to_neighbours_A": {"Cu": [2.54, 2.54, 2.54, 2.54, 2.54, 2.54, 2.54, 2.54, 2.54, 2.54, 2.55, 2.55]}, "guest_Voronoi_volume_A3": 11.7, "largest_move_of_the_host_A": 0.02, "guest_Bader_charge_e": 1.75}}], "at_the_boundary": [{"form": "in place of Cu, 3.0 Å from the plane (the roomiest site)", "such_places_per_nm2": 6.02, "r²SCAN": {"site_without_the_guest": {"neighbours": "13 Cu at a mean 2.64 Å", "Voronoi_volume_A3": 12.6}, "guest_to_neighbours_A": {"Cu": [2.54, 2.54, 2.61, 2.61, 2.64, 2.66, 2.66, 2.67, 2.68, 2.68, 2.68, 2.73, 2.84]}, "guest_Voronoi_volume_A3": 12.8, "largest_move_of_the_host_A": 0.05, "guest_Bader_charge_e": 1.47, "segregation_energy_eV": -0.12}}, {"form": "in place of Cu, 1.0 Å from the plane", "such_places_per_nm2": 6.02, "r²SCAN": {"site_without_the_guest": {"neighbours": "12 Cu at a mean 2.57 Å", "Voronoi_volume_A3": 12.0}, "guest_to_neighbours_A": {"Cu": [2.51, 2.52, 2.52, 2.54, 2.54, 2.54, 2.54, 2.59, 2.66, 2.66, 2.72, 2.73]}, "guest_Voronoi_volume_A3": 12.3, "largest_move_of_the_host_A": 0.04, "guest_Bader_charge_e": 1.63, "segregation_energy_eV": -0.06}}, {"form": "in place of Cu, 2.0 Å from the plane", "such_places_per_nm2": 6.02, "r²SCAN": {"site_without_the_guest": {"neighbours": "12 Cu at a mean 2.56 Å", "Voronoi_volume_A3": 11.7}, "guest_to_neighbours_A": {"Cu": [2.47, 2.47, 2.5, 2.54, 2.54, 2.54, 2.54, 2.62, 2.62, 2.62, 2.62, 2.83]}, "guest_Voronoi_volume_A3": 12.0, "largest_move_of_the_host_A": 0.06, "guest_Bader_charge_e": 1.68, "segregation_energy_eV": -0.02}}, {"form": "in place of Cu, 1.0 Å from the plane", "such_places_per_nm2": 6.02, "r²SCAN": {"site_without_the_guest": {"neighbours": "12 Cu at a mean 2.53 Å", "Voronoi_volume_A3": 11.4}, "guest_to_neighbours_A": {"Cu": [2.43, 2.43, 2.49, 2.49, 2.51, 2.52, 2.53, 2.53, 2.61, 2.62, 2.71, 2.72]}, "guest_Voronoi_volume_A3": 11.6, "largest_move_of_the_host_A": 0.05, "guest_Bader_charge_e": 1.79, "segregation_energy_eV": -0.01}}, {"form": "in place of Cu, 2.6 Å from the plane", "such_places_per_nm2": 6.02, "r²SCAN": {"site_without_the_guest": {"neighbours": "12 Cu at a mean 2.54 Å", "Voronoi_volume_A3": 11.5}, "guest_to_neighbours_A": {"Cu": [2.51, 2.51, 2.52, 2.52, 2.54, 2.54, 2.55, 2.58, 2.58, 2.58, 2.59, 2.62]}, "guest_Voronoi_volume_A3": 11.8, "largest_move_of_the_host_A": 0.04, "guest_Bader_charge_e": 1.72, "segregation_energy_eV": -0.01}}, {"form": "in place of Cu, 0.3 Å from the plane", "such_places_per_nm2": 6.02, "r²SCAN": {"site_without_the_guest": {"neighbours": "12 Cu at a mean 2.55 Å", "Voronoi_volume_A3": 11.5}, "guest_to_neighbours_A": {"Cu": [2.47, 2.47, 2.52, 2.52, 2.53, 2.54, 2.54, 2.54, 2.56, 2.57, 2.65, 2.84]}, "guest_Voronoi_volume_A3": 11.8, "largest_move_of_the_host_A": 0.06, "guest_Bader_charge_e": 1.74, "segregation_energy_eV": 0.01}}, {"form": "in place of Cu, 2.3 Å from the plane (the tightest site)", "such_places_per_nm2": 6.02, "r²SCAN": {"site_without_the_guest": {"neighbours": "12 Cu at a mean 2.50 Å", "Voronoi_volume_A3": 11.0}, "guest_to_neighbours_A": {"Cu": [2.45, 2.45, 2.49, 2.49, 2.5, 2.51, 2.53, 2.53, 2.53, 2.54, 2.54, 2.63]}, "guest_Voronoi_volume_A3": 11.2, "largest_move_of_the_host_A": 0.06, "guest_Bader_charge_e": 1.86, "segregation_energy_eV": 0.09}}], "lowest_form": {"segregation_energy_eV": {"r²SCAN": -0.12, "PBEsol": -0.14, "RPBE": -0.06}, "agreement": "The methods agree on the sign. In r²SCAN, PBEsol and RPBE the boundary binds the guest. They span 0.08 eV, or 57% of the largest."}, "cohesion": {"method": "The cell is parted at the weakest cut that was found for the clean boundary (others may be as weak) by 13 Å of vacuum, with a dipole correction, and relaxed. The change in the work of separation is the guest's energy on the faces less that in its lowest form at the boundary (Rice and Wang's measure), so a positive one strengthens it and a negative one embrittles it. This is ideal brittle parting, with no plasticity, and it matters only as far as the guest gathers there. r²SCAN relaxed 5 of the potential's forms on the faces.", "lab_check": "This sort passed its lab check, of the sign of a guest's effect on cohesion in metals. Most of those measurements are loose, and the size of the change is unchecked.", "with_the_guest_in_its_lowest_form_on_or_just_under_either_face": {"form": "in place of Cu, 1.6 Å beneath the outermost plane of a face, though open to the vacuum", "r²SCAN": {"site_without_the_guest": {"neighbours": "11 Cu at a mean 2.57 Å", "Voronoi_volume_A3": 14.2}, "guest_to_neighbours_A": {"Cu": [2.5, 2.5, 2.53, 2.53, 2.59, 2.59, 2.6, 2.6, 2.73, 2.73, 2.78]}, "largest_move_of_the_host_A": 0.06, "guest_Bader_charge_e": 1.5, "change_in_work_function_eV": 0.0, "segregation_energy_eV": -0.18}, "change_in_work_of_separation_eV_per_guest": {"r²SCAN": -0.06, "PBEsol": -0.05, "RPBE": -0.02}, "at_this_coverage": {"r²SCAN": {"J_m2": -0.01, "percent_of_the_clean_work": -0.3}}, "agreement": "In r²SCAN it lowers the work of separation of the boundary. In PBEsol and RPBE the value is within 0.05 eV of zero. They span 0.04 eV, or 67% of the largest."}, "with_the_guest_left_where_that_cut_finds_it": "That cut misses the guest, which stays 3.1 Å under a face."}, "structure": {"about": "The lowest form at the boundary, relaxed in r²SCAN, in Å, from the guest outwards. The boundary is normal to z.", "cell": [[7.585, 0.0, 0.0], [0.0, 13.138, 0.0], [0.0, 0.0, 24.966]], "atoms": "Al 0.00 0.00 0.00; Cu -2.54 0.00 -0.01; Cu 2.54 0.00 -0.01; Cu 1.27 -2.06 0.97; Cu -1.27 -2.06 0.97; Cu 0.00 2.61 0.35; Cu -1.27 1.21 1.99; Cu 1.27 1.21 1.99; Cu -1.26 -0.65 -2.26; Cu 1.27 -0.65 -2.26; Cu -1.27 1.71 -1.63; Cu 1.27 1.71 -1.63; Cu 0.00 -2.46 -1.18; Cu 0.00 -0.85 2.70; Cu 2.53 2.60 0.34; Cu -2.53 2.60 0.34; Cu -2.53 -2.46 -1.18; Cu 2.53 -2.46 -1.18; Cu 2.53 -0.85 2.71; Cu -2.54 -0.86 2.71; Cu 0.01 1.02 -3.69; Cu 3.79 -2.05 0.97; Cu -3.79 1.21 1.99; Cu -3.79 -0.65 -2.26; Cu -3.79 1.71 -1.63; Cu 1.26 -4.30 -0.09; Cu -1.27 -4.30 -0.09; Cu 1.26 4.15 -1.26; Cu -1.27 4.15 -1.26; Cu -0.01 -4.05 2.04; Cu 0.01 -1.40 -4.34; Cu 1.25 3.75 2.27; Cu -1.27 3.75 2.27; Cu -2.52 1.02 -3.69; Cu 1.26 0.49 4.38; Cu -1.27 0.49 4.38; Cu 2.54 1.01 -3.69; Cu 0.00 3.40 -3.26; Cu -1.26 -3.17 -3.26; Cu -0.01 2.57 3.95; Cu 1.27 -3.17 -3.26; Cu 1.26 -2.82 3.70; Cu -1.27 -2.82 3.70; Cu -0.01 5.10 0.69; Cu 2.52 -4.05 2.05; Cu -2.54 -4.05 2.05; Cu -2.52 -1.40 -4.34; Cu 2.54 -1.40 -4.34; Cu -2.52 3.40 -3.26; Cu 2.52 2.58 3.96; Cu 2.53 3.40 -3.26; Cu -2.54 2.58 3.96; Cu 0.00 -4.94 -2.18; Cu -0.01 -1.46 5.27; Cu 2.52 5.09 0.69; Cu 3.79 -4.29 -0.09; Cu -2.54 5.09 0.69; Cu 3.79 4.15 -1.26; Cu 3.78 3.75 2.26; Cu 3.79 0.49 4.38; Cu -1.25 0.24 -5.69; Cu 1.28 0.24 -5.69; Cu -3.79 -3.17 -3.26; Cu 2.53 -4.93 -2.18; Cu -2.53 -4.93 -2.18; Cu 3.78 -2.82 3.70; Cu 2.52 -1.46 5.27; Cu -2.54 -1.46 5.27; Cu -1.25 2.66 -5.27; Cu 1.28 2.66 -5.27; Cu 1.26 -6.12 1.59; Cu -1.27 -6.12 1.59; Cu 0.00 5.79 -2.84; Cu 0.00 5.70 3.28; Cu 0.01 -3.88 -5.33; Cu 1.26 2.30 6.08; Cu -1.27 2.30 6.08; Cu 1.26 6.56 -0.84; Cu -1.27 6.56 -0.84; Cu -1.26 -5.38 4.00; Cu 1.26 -5.38 4.00; Cu -3.78 0.24 -5.69; Cu -1.25 -2.05 -6.42; Cu 1.28 -2.05 -6.41; Cu 0.00 -3.95 5.62; Cu 1.26 4.56 5.04; Cu -1.27 4.56 5.04; Cu 1.25 0.00 6.80; Cu -1.28 0.00 6.80; Cu 2.53 5.79 -2.84; Cu -2.53 5.79 -2.84; Cu -3.78 2.66 -5.27; Cu 2.53 5.69 3.28; Cu -2.53 5.69 3.28; Cu -2.52 -3.88 -5.33; Cu 2.54 -3.88 -5.33; Cu -1.26 5.09 -4.90; Cu 1.27 5.09 -4.90; Cu -1.26 -5.68 -4.26; Cu 1.27 -5.68 -4.26; Cu 2.53 -3.96 5.62; Cu -2.53 -3.96 5.62; Cu 3.79 -6.12 1.59; Cu 0.02 1.70 -7.21; Cu 3.79 2.30 6.08; Cu 3.79 6.56 -0.84; Cu 3.79 -5.38 4.00; Cu 1.26 -2.41 7.22; Cu -1.27 -2.41 7.22; Cu -3.78 -2.05 -6.42; Cu 3.78 0.00 6.80; Cu 3.79 4.56 5.04; Cu -2.51 1.70 -7.21; Cu 2.55 1.70 -7.22; Cu -3.79 5.09 -4.90; Cu 0.01 4.20 -6.87; Cu -3.79 -5.69 -4.26; Cu -1.25 -0.23 -8.11; Cu 1.28 -0.23 -8.11; Cu 0.00 4.12 7.17; Cu 0.00 1.64 8.16; Cu -2.52 4.20 -6.87; Cu 2.54 4.20 -6.87; Cu 3.79 -2.41 7.22; Cu -2.53 4.12 7.17; Cu 2.53 4.12 7.17; Cu 2.52 1.64 8.16; Cu -2.53 1.64 8.16; Cu -1.25 -4.30 -7.47; Cu 1.28 -4.31 -7.47; Cu 0.00 -0.78 8.80; Cu 0.02 -2.31 -8.55; Cu 0.00 -6.54 6.00; Cu -3.78 -0.23 -8.11; Cu 0.01 -6.34 -6.50; Cu -1.26 -4.84 7.59; Cu 1.27 -4.84 7.59; Cu 2.53 -0.78 8.80; Cu -2.53 -0.78 8.80; Cu -2.51 -2.31 -8.55; Cu 2.54 -2.31 -8.55; Cu -2.53 -6.54 6.00; Cu 2.53 -6.54 6.00; Cu -1.25 3.06 -8.79; Cu 1.28 3.06 -8.79; Cu -3.78 -4.31 -7.47; Cu -2.52 -6.34 -6.50; Cu 2.54 -6.34 -6.50; Cu 0.01 -3.16 9.22; Cu -3.79 -4.84 7.59; Cu 0.02 1.10 -9.79; Cu -1.26 3.40 9.23; Cu 1.27 3.40 9.23; Cu -3.78 3.06 -8.79; Cu -2.52 -3.16 9.22; Cu 2.53 -3.16 9.22; Cu -2.51 1.10 -9.79; Cu 2.54 1.10 -9.79; Cu -1.26 5.94 8.22; Cu 1.27 5.94 8.22; Cu -1.25 5.61 -8.50; Cu 1.28 5.61 -8.50; Cu -1.26 0.88 10.23; Cu 1.27 0.88 10.23; Cu -3.79 3.40 9.23; Cu -1.25 -0.96 -10.51; Cu 1.28 -0.96 -10.51; Cu 0.02 -5.46 -9.22; Cu -3.78 5.94 8.22; Cu -3.78 5.61 -8.50; Cu -1.25 -3.51 -10.22; Cu 1.28 -3.51 -10.22; Cu -3.79 0.88 10.23; Cu -2.51 -5.46 -9.22; Cu 2.54 -5.46 -9.22; Cu -1.26 -1.48 10.86; Cu 1.27 -1.48 10.86; Cu 0.01 -5.54 9.65; Cu -3.78 -0.96 -10.51; Cu 0.02 4.26 -10.46; Cu -2.52 -5.54 9.65; Cu 2.54 -5.54 9.65; Cu -3.78 -3.51 -10.22; Cu 0.01 5.18 10.30; Cu -2.51 4.26 -10.46; Cu 2.54 4.26 -10.46; Cu -3.79 -1.48 10.86; Cu 0.01 2.69 11.30; Cu -2.51 5.18 10.30; Cu 2.54 5.18 10.30; Cu -1.25 2.26 -11.54; Cu 1.28 2.26 -11.54; Cu -2.52 2.69 11.30; Cu 2.54 2.69 11.30; Cu -1.25 -3.91 11.23; Cu 1.28 -3.91 11.23; Cu -3.78 2.26 -11.54; Cu 0.01 -2.37 -12.14; Cu 0.01 0.22 12.46; Cu -3.78 -3.91 11.23; Cu -2.52 -2.37 -12.14; Cu 2.54 -2.37 -12.14; Cu -1.25 6.34 -10.90; Cu 1.28 6.34 -10.90; Cu -2.52 0.22 12.46; Cu 2.54 0.22 12.46; Cu 0.02 -4.86 -11.79; Cu -2.51 -4.86 -11.79; Cu 2.55 -4.86 -11.79; Cu -3.78 6.34 -10.90; Cu -1.25 4.52 12.38; Cu 1.28 4.52 12.38; Cu -1.24 -6.32 11.65; Cu 1.29 -6.32 11.65; Cu -3.78 4.52 12.38; Cu -3.77 -6.32 11.65"}, "run_times": ["relaxations with the learned potential PET-MAD, which propose the guest's sites, 3 runs (108 to 216 atoms): 103 to 291 s each on 16 vCPUs (AMD EPYC, Intel Xeon).", "r²SCAN relaxation, 4 runs (108 to 109 atoms): 95 to 259 s each on 8 vCPUs (AMD EPYC).", "r²SCAN single point, with a search for lower electronic states, in the DFT code (108 atoms): 354 s on 16 vCPUs (AMD EPYC).", "r²SCAN single point, with a search for lower electronic states, in the DFT code (108 atoms): 31 s on one H200.", "PBEsol stresses of the perfect crystal, for its lattice, in the DFT code (1 atoms): 4 s on 16 vCPUs (AMD EPYC).", "PBEsol single point, with a search for lower electronic states, in the DFT code, 2 runs (108 atoms): 319 to 424 s each on 8 vCPUs (AMD EPYC).", "RPBE stresses of the perfect crystal, for its lattice, in the DFT code (1 atoms): 5 s on 16 vCPUs (AMD EPYC).", "RPBE single point, with a search for lower electronic states, in the DFT code, 2 runs (108 atoms): 466 to 614 s each on 8 vCPUs (AMD EPYC).", "r²SCAN relaxation, 16 runs (216 atoms): 124 to 921 s each on 16 vCPUs (AMD EPYC, Intel Xeon).", "r²SCAN single point, with a search for lower electronic states, in the DFT code, 6 runs (216 atoms): 59 to 76 s each on one H100.", "r²SCAN single point, with a search for lower electronic states, in the DFT code, 6 runs (216 atoms): 770 to 1,850 s each on 32 vCPUs (AMD EPYC, Intel Xeon).", "PBEsol single point, with a search for lower electronic states, in the DFT code, 2 runs (216 atoms): 588 to 695 s each on 16 vCPUs (AMD EPYC).", "RPBE single point, with a search for lower electronic states, in the DFT code, 2 runs (216 atoms): 1,272 to 2,165 s each on 16 vCPUs (Intel Xeon).", "PBEsol single point, with a search for lower electronic states, in the DFT code, 3 runs (216 atoms): 34 to 40 s each on one H100.", "RPBE single point, with a search for lower electronic states, in the DFT code, 3 runs (216 atoms): 36 to 41 s each on one H100."]}